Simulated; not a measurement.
{"step": "MoI* + H* → Mo* + HI*", "face": "Mo(111)", "method": "r²SCAN+rVV10 single points in two plane-wave PAW programs, our DFT code and VASP 6.6.1 (at 600 eV, mostly on its GW or hard potentials, with real-space projectors and from a rough start in RPBE), on a saddle and the minima on its two sides, as rev-vdW-DF2 made them from a learned potential's path. They share the slab of 84 atoms, the k-mesh and the smearing. Both values are without spin, so that they can be compared. rev-vdW-DF2 found no moment at the saddle, though r²SCAN may have a lower, magnetic state. The minima needn't be the lowest states of the reactants and products, and a star marks what is adsorbed. This tests the programs, and says nothing of the functional's own error.", "bonded": {"before": "Mo to 7 Mo; I to 3 Mo; H to 1 Mo", "top": "Mo to 7 Mo; I to 3 Mo", "after": "Mo to 7 Mo; I to 3 Mo"}, "top_above_the_minimum_before_it_eV": {"our DFT code": 2.732, "VASP": 2.734, "difference": "0.002 eV, 0.1% of their mean size"}, "top_above_the_minimum_after_it_eV": {"our DFT code": 0.02}, "failures": ["VASP, after: Its self-consistent calculation didn't converge in its time."], "run_times": ["r²SCAN+rVV10 single point on a slab in our DFT code, with a search for lower electronic states, 3 runs (87 atoms): 362 to 744 s each on 16 vCPUs (Intel Xeon)."]}